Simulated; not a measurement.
{"formula": "SrAgP3O9", "space_group": "P-1", "property": "Bader charges", "method": {"name": "r²SCAN, with Bader's analysis of the density", "program": "our DFT code", "known_error": "In our tests on over 100 crystals, our DFT code's and VASP's mean charges of an element differed by 0.01 e in the median, and by about 0.3 e at most, in perchlorates, where our DFT code's match a calculation with all the electrons."}, "notes": ["Sites are numbered by element in the order of the structure's list, and are given only where an element's atoms differ by 0.05 e or more.", "A Bader charge is not an oxidation state: in a salt it's usually smaller, and in an alloy it also counts how the atoms share the space.", "Our own script averages the atoms' charges, and gives any maximum of the density on a bond between two like atoms of a non-metal or metalloid to those atoms.", "The remaining notes are on the crystal's structure and ground state.", "r²SCAN puts Cu's and Ag's filled d levels too high, so such a compound's gap is typically 0.8 to 1.5 eV too narrow, and can close."], "values": {"mean_charges_e": {"Ag": 0.75, "Sr": 1.72, "P": 3.87, "O": -1.56}, "charges_of_unlike_sites_e": {"O1": -1.61, "O2": -1.53, "O3": -1.54, "O4": -1.6, "O5": -1.54, "O6": -1.54, "O7": -1.55, "O8": -1.57, "O9": -1.6}, "mean_basin_volumes_Å3": {"Ag": 18.8, "Sr": 16.4, "P": 2.9, "O": 16.0}}, "structure": {"cell": {"a": 6.804, "b": 7.193, "c": 7.871, "alpha": 83.58, "beta": 81.33, "gamma": 83.99}, "sites": [["Ag", "2i", 0.0184, 0.1031, 0.1543], ["Sr", "2i", 0.4957, 0.7674, 0.8592], ["P", "2i", 0.1078, 0.6128, 0.2259], ["P", "2i", 0.3072, 0.8277, 0.4425], ["P", "2i", 0.3311, 0.2884, 0.7747], ["O", "2i", 0.1263, 0.3531, 0.7058], ["O", "2i", 0.1634, 0.7543, 0.076], ["O", "2i", 0.1611, 0.41, 0.2086], ["O", "2i", 0.1915, 0.6635, 0.3938], ["O", "2i", 0.2652, 0.8333, 0.6329], ["O", "2i", 0.2771, 0.0025, 0.325], ["O", "2i", 0.3214, 0.1093, 0.8932], ["O", "2i", 0.4118, 0.4413, 0.849], ["O", "2i", 0.4612, 0.2531, 0.5921]], "relaxed_in": "r²SCAN", "starting_structure": "a guess, made by putting other elements into another crystal's structure, and relaxing or resizing it with learned potentials"}, "ground_state": {"method": "r²SCAN", "program": "our DFT code", "energy_above_hull_meV_per_atom": 0, "magnetic_order": "none"}, "run_times": {"this_property": ["Our DFT code, r²SCAN single point with Bader charges (28 atoms, 112 k-points): 26 s on 16 vCPUs (AMD EPYC)."]}}